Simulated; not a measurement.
{"series": "Local modes of an atom on a site of O in bixbyite Y₂O₃", "what_changes": "the atom, with its charge", "about": "These values are gathered from the members' own records, and the series may have further members that aren't given here. A pair of members is compared in the methods that have both. The methods disagree on it if two put it in opposite orders, each by more than any stated margin, and it's otherwise too close to tell if one is within that margin. Signs are counted likewise. A percentage is null where the mean size is within the margin. Agreement between methods doesn't show that they're right.", "quantities": [{"quantity": "the harmonic wavenumber of the highest local vibrational mode of the defect's light atoms and their neighbours, in cm⁻¹", "methods_and_checks": ["Plane-wave PAW DFT in VASP, by finite displacements, in cells of 64 to 224 sites. Each method relaxes the defect itself, on one fixed lattice. A mode counts as local only outside the host's phonon bands, so a defect with none may still vibrate faster than one whose mode lies in a gap between them. Another method's value is for the mode that is highest in r²SCAN, though it may not be that method's own highest. It's r²SCAN's value times their ratio, which may be from a smaller cell or fewer k-points. A small v is a vacancy. For modes of heavier atoms, r²SCAN passed a check against 45 measured lines in semiconductors, with none in an oxide. It found no mode for one. Its harmonic values of the rest were 2.0% off on average and 9% at worst, and its changes between defects in one host were 8% off, with the right sign in 269 of the 270 that were over 3%. HSE06 was about 2% off, and PBEsol and RPBE 3 to 4% too low."], "members": [{"member": "N_O(+2)", "note": "In r²SCAN it lies 64% above the host's phonon bands. The light atom with the largest share is N (55%), which is nearest to O at 1.39 Å and Y at 2.30 Å.", "r²SCAN": 1015.0, "HSE06": 1095.0, "PBEsol": 1034.0, "RPBE": 997.0}, {"member": "N_O(+4)", "note": "In r²SCAN it lies 74% above the host's phonon bands. The light atom with the largest share is N (59%), which is nearest to O at 1.37 Å and O at 1.37 Å.", "r²SCAN": 1079.0, "HSE06": 1148.0, "PBEsol": 1063.0, "RPBE": 1042.0}, {"member": "N_O(-1)", "note": "In r²SCAN it lies 6% above the host's phonon bands. The light atom with the largest share is N (69%), which is nearest to Y at 2.21 Å and Y at 2.23 Å.", "r²SCAN": 657.0, "HSE06": 657.0, "PBEsol": 635.0, "RPBE": 649.0}], "agreement": {"margin": 10.0, "all methods": {"on_each_member's_sign": {"agree": 3, "disagree": 0}, "on_each_pair's_order": {"agree": 3, "disagree": 0}}, "HSE06 against r²SCAN": {"on_each_member's_sign": {"agree": 3, "disagree": 0}, "on_each_pair's_order": {"agree": 3, "disagree": 0}, "mean_difference": 49.7, "mean_absolute_difference_as_percent_of_the_mean_size": 5.4, "mean_absolute_difference_in_changes_between_members_as_percent_of_their_mean_size": 19.0}, "PBEsol against r²SCAN": {"on_each_member's_sign": {"agree": 3, "disagree": 0}, "on_each_pair's_order": {"agree": 3, "disagree": 0}, "mean_difference": -6.33, "mean_absolute_difference_as_percent_of_the_mean_size": 2.1, "mean_absolute_difference_in_changes_between_members_as_percent_of_their_mean_size": 9.7}, "RPBE against r²SCAN": {"on_each_member's_sign": {"agree": 3, "disagree": 0}, "on_each_pair's_order": {"agree": 3, "disagree": 0}, "mean_difference": -21.0, "mean_absolute_difference_as_percent_of_the_mean_size": 2.3, "mean_absolute_difference_in_changes_between_members_as_percent_of_their_mean_size": 6.9}}}]}